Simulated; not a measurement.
{"property": "nucleation of a metal on a surface: a small cluster, flat against heaped", "metal": "Ag", "atoms": 3, "substrate": "bare TaC(100)", "series": ["Ag clusters on bare TaC(100), by the number of atoms", "Clusters of 3 atoms on bare TaC(100), by the metal", "Clusters of 3 Ag atoms, by the substrate"], "slab": "The slab was cut from the bulk crystal, with 4 atomic layers. The lowest 2 are held at the bulk's places. Its cell has 104 atoms. ", "method": "Plane-wave PAW DFT, with a dipole correction, a 3×3 k-mesh and 0.15 eV of Gaussian smearing, from which the energies are extrapolated to none. r²SCAN+rVV10 (cutoff 450 eV) chose the structures. RPBE (420 eV) and PBEsol (420 eV) relaxed those again wherever they give a value, with no wider search. All are on r²SCAN+rVV10's lattice. In the DFT code each final energy had a search for lower electronic states with collinear spins, which doesn't try every magnetic order. There is no spin–orbit, zero-point or thermal term, and no vibrations were calculated. The free atom is in each method's lowest state, which needn't be the real atom's.", "search": "The learned potentials PET-MAD-S v1.6.0 and PET-OMat-S v1.0.0 (with D3) and a third one relaxed 370 random, grown and altered starts, and any that split or came within 4.3 Å of its periodic image was dropped. r²SCAN+rVV10 at 450 eV on a 2×2 k-mesh shifted off Γ began to relax 16 of their low structures, and went on with 5, of which 3 had the full settings. A potential also chose some of the relaxations' steps, but every structure here ends on DFT's own forces (at most 0.06 eV/Å, or 0.08 in the other relaxed methods).", "definitions": "A cluster is heaped if an atom sits on top of others, or stands over 1.2 Å above one and clearly further from the slab, so an upright one counts. Any other is called flat, and can be tilted, puckered or even three-dimensional. Either may be a saddle. One under which a bond of the slab has parted counts apart, as reacted. Reactions, alloying and defects weren't searched for. But for their difference, the energies are of the lower of flat and heaped, and a positive binding is a gain.", "known_errors": "This method missed our own marks against measurements. In r²SCAN+rVV10, dimers' binding on metals had a median error of 47% (0.09 eV; always guessing the measured median gives 34%), too strong in 6 of 14, with the right sign in 10 of 11 changes over 0.1 eV. Lone atoms' binding, nearly all on metals, had a median error of 26% (0.53 eV; always guessing the measured median gives 15%), too strong in 21 of 26, with the right sign in 48 of 62 changes over 0.1 eV. Whether the flat cluster of six is the lower gave the observed wetting in 50 of 59 pairs, and wrongly said 'wets' in 9 and 'does not wet' in 0, while guessing that metals alone are wetted gets 50. No nitride, silica or passivated face was among these. A search of twice the effort from another seed, on 25 random pairs of this sort, ended over 0.1 eV lower for 8 of 129 structures and as much higher for 1 (by at most 1.2 eV, or 11% of that one's binding against free atoms). It found 6 forms that the first hadn't, and missed 3. With a denser mesh (and a metal one layer thicker) or a wider sheet, the binding per atom of 12 clusters of four against free atoms moved by at most 0.09 eV (2%). Heaped less flat moved by at most 0.11 eV (10% of its mean size), but for one case whose new search missed the lowest heap, by 2.0 eV.", "energies_eV": {"heaped less flat, for the whole cluster (positive if flat is lower)": {"r²SCAN+rVV10": 0.4, "RPBE": 0.07, "PBEsol": 0.32}, "binding per atom, against lone adatoms": {"r²SCAN+rVV10": 0.44, "RPBE": 0.22, "PBEsol": 0.45}, "binding of the last atom, against a lone adatom": {"r²SCAN+rVV10": 0.79, "RPBE": 0.39, "PBEsol": 0.81}, "energy per atom over the bulk metal": {"r²SCAN+rVV10": 0.91, "RPBE": 0.64, "PBEsol": 0.82}, "binding per atom, against free atoms": {"r²SCAN+rVV10": 2.26, "RPBE": 1.38, "PBEsol": 2.27}}, "agreement_on_the_sign": {"heaped less flat, for the whole cluster (positive if flat is lower)": "all 3 methods agree", "binding per atom, against lone adatoms": "all 3 methods agree"}, "structures_in_r²SCAN+rVV10": {"surface_cell_ang": [[11.35, 0.0], [0.0, 11.35]], "flat": {"shape": "planar", "raised_atoms": 0, "distances_between_neighbours_ang": [2.73, 2.73, 2.85], "each_atom's_nearest_in_the_slab_ang": ["C 2.40", "C 2.42", "C 2.31"], "heights_over_the_clean_slab's_highest_atom_but_H_ang": [2.26, 2.27, 2.17], "largest_move_of_a_slab_atom_but_H_ang": 0.09, "bader_charge_e": -0.21, "atoms'_Hirshfeld_moments_muB": [0.0, 0.0, 0.0], "moment_of_the_cell_muB": 0.0, "work_function_eV": 3.91, "binding_within_the_cluster_lifted_off_and_frozen_eV": 2.8, "binding_of_that_frozen_cluster_to_the_slab_eV": 3.97, "distance_to_its_periodic_image_ang": 8.6, "atoms_from_its_middle_ang": ["Ag -1.05 1.24 0.03", "Ag -0.47 -1.55 0.04", "Ag 1.52 0.32 -0.06"], "nearest_slab_atoms_ang": ["C 1.03 0.18 -2.32", "C -1.61 1.95 -2.20", "C -0.73 -2.46 -2.20", "Ta -1.20 -0.26 -2.38", "Ta 3.25 0.63 -2.35", "Ta 0.61 2.39 -2.35", "Ta 1.49 -2.01 -2.35"]}, "heaped": {"shape": "planar", "raised_atoms": 1, "distances_between_neighbours_ang": [2.63, 2.63, 2.78], "each_atom's_nearest_in_the_slab_ang": ["C 2.16", "C 2.16", "C 4.67"], "heights_over_the_clean_slab's_highest_atom_but_H_ang": [2.12, 2.12, 4.36], "largest_move_of_a_slab_atom_but_H_ang": 0.06, "bader_charge_e": -0.05, "atoms'_Hirshfeld_moments_muB": [0.0, 0.0, 0.0], "moment_of_the_cell_muB": 0.0, "work_function_eV": 3.6, "binding_within_the_cluster_lifted_off_and_frozen_eV": 2.88, "binding_of_that_frozen_cluster_to_the_slab_eV": 3.5, "distance_to_its_periodic_image_ang": 9.2, "atoms_from_its_middle_ang": ["Ag 0.78 1.14 -0.75", "Ag -0.79 -1.14 -0.75", "Ag 0.00 0.00 1.49"], "nearest_slab_atoms_ang": ["C 0.89 1.32 -2.90", "C -0.88 -1.33 -2.90", "Ta -1.35 0.90 -3.03", "Ta 1.36 -0.91 -3.04", "Ta -3.08 -1.76 -3.01", "Ta 3.09 1.75 -3.02", "Ta 0.44 3.52 -3.02", "Ta -0.43 -3.53 -3.02"]}}, "lone_adatom": {"binding_against_the_free_atom_eV": {"r²SCAN+rVV10": 1.82, "RPBE": 1.16, "PBEsol": 1.82}, "in_r²SCAN+rVV10": {"each_atom's_nearest_in_the_slab_ang": ["C 2.84, C 2.84, Ta 2.87, Ta 2.87"], "heights_over_the_clean_slab's_highest_atom_but_H_ang": [2.29], "largest_move_of_a_slab_atom_but_H_ang": 0.07, "bader_charge_e": -0.22, "atoms'_Hirshfeld_moments_muB": [0.0], "moment_of_the_cell_muB": 0.0, "work_function_eV": 3.72}}, "free_atom's_unpaired_electrons": {"r²SCAN+rVV10": 1.0, "RPBE": 1.0, "PBEsol": 1.0}, "bulk_metal_cohesive_energy_eV": {"r²SCAN+rVV10": 3.17, "RPBE": 2.02, "PBEsol": 3.09}, "clean_slab_in_r²SCAN+rVV10": {"work_function_eV": 3.57}, "other_runs": "Those of the lone adatom, the clean slab and the other references are in this pair's record of two atoms, and each smaller cluster's in its own.", "run_times": ["relaxations with a learned potential, and not DFT, 4 runs (107 atoms): 1 to 8 s each on one shared H100.", "search for a cluster's structures on the learned potential PET-MAD-S v1.6.0 (107 atoms): 357 s on 8 vCPUs (AMD EPYC).", "search for a cluster's structures on the learned potential PET-OMat-S v1.0.0 (107 atoms): 293 s on 8 vCPUs (AMD EPYC).", "r²SCAN+rVV10 points of a first look at a cluster, in the DFT code, 7 runs (107 atoms): 148 to 539 s each on 8 vCPUs (AMD EPYC, AMD EPYC 9755, Intel Xeon).", "r²SCAN+rVV10 points of a first look at a cluster (first steps chosen on PET-MAD-S v1.6.0, corrected to them), in the DFT code, 5 runs (107 atoms): 137 to 292 s each on 8 vCPUs (AMD EPYC, AMD EPYC 9755, Intel Xeon).", "r²SCAN+rVV10 points of a first look at a cluster (first steps chosen on PET-OMat-S v1.0.0, corrected to them), in the DFT code, 4 runs (107 atoms): 198 to 312 s each on 8 vCPUs (AMD EPYC 9755).", "r²SCAN+rVV10 points that relax a cluster (first steps chosen on PET-MAD-S v1.6.0, corrected to them), in the DFT code (107 atoms): 278 s on 8 vCPUs (AMD EPYC 9755).", "r²SCAN+rVV10 points that relax a cluster, with the search for lower states (first steps chosen on PET-MAD-S v1.6.0, corrected to them), in the DFT code, 3 runs (107 atoms): 669 to 945 s each on 32 vCPUs (AMD EPYC, AMD EPYC 9755).", "RPBE points that relax a cluster, with the search for lower states (first steps chosen on PET-MAD-S v1.6.0, corrected to them), in the DFT code, 2 runs (107 atoms): 519 to 600 s each on 32 vCPUs (AMD EPYC 9755).", "PBEsol points that relax a cluster, with the search for lower states (first steps chosen on PET-MAD-S v1.6.0, corrected to them), in the DFT code, 2 runs (107 atoms): 255 to 347 s each on 32 vCPUs (AMD EPYC, Intel Xeon).", "r²SCAN+rVV10 single points of a cluster lifted off its slab, with the search for lower states, in the DFT code, 2 runs (3 atoms): 56 to 131 s each on 8 vCPUs (AMD EPYC)."]}